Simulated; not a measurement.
{"property": "wetting of a surface by a metal: the energies of its first pseudomorphic layers", "metal": "Ta", "substrate": "Au(111)", "series": ["Whole layers on Au(111), by the metal", "Whole layers of Ta, by the substrate"], "slab": "The slab was cut from the bulk crystal, and its lowest 2 atoms are held. Its cell has 8 atoms.", "method": "Plane-wave PAW DFT, with a dipole correction, a 17×17 k-mesh and 0.15 eV of Gaussian smearing, from which the energies are extrapolated to none. r²SCAN+rVV10 (cutoff 450 eV) chose the structures. PBEsol (420 eV), rev-vdW-DF2 (420 eV) and RPBE (420 eV) relaxed those again wherever they give a value, with no wider search. Each of these has its own lattice constant. In the DFT code each final energy had a search for lower electronic states with collinear spins, which doesn't try every magnetic order. There is no spin–orbit, zero-point or thermal term, and no vibrations were calculated. The free atom is in each method's lowest state, which needn't be the real atom's.", "search": "Each layer has one atom in the face's smallest cell. It was relaxed from each deep hollow of the best stack so far. Each method then relaxed the best again from a shifted start with no symmetry, while the other places may be saddles. The buried layer began as the first, with its atom and the substrate's top one swapped. The face's smallest cell allows nothing with a longer period, such as a slightly denser or looser layer, a dislocation, a ripple, or an alloy or antiferromagnetic order within a layer, any of which could lie lower. The clean face is unreconstructed too, which favours wetting where the real one reconstructs.", "definitions": "A layer's energy is the best stack's with it less the best without it, for each atom, over the unstrained bulk metal. If the first is negative, a whole layer is lower than large islands on this bare surface, so the metal wets it in equilibrium. If it's positive, this pseudomorphic layer alone doesn't wet.", "known_errors": "This method missed our own mark against measurements. In r²SCAN+rVV10 the first layer's sign gave the observed growth in 29 of 35 pairs, and wrongly said 'wets' in 1 and 'does not wet' in 5, while guessing that metals alone are wetted gets 29. Most of the latter misses are cobalt's. Real growth needn't be in equilibrium, and no nitride or carbide was among those pairs. On twelve of their own faces, metals' layers, which should be zero, were within 0.04 eV of it (about 1% of their cohesive energies). The smallest cell can hold a layer that isn't stable. Growing a stack layer by layer can miss a lower one. ", "layers'_energies_over_the_bulk_metal_eV": {"layer 1": {"r²SCAN+rVV10": 0.95, "PBEsol": 0.89, "rev-vdW-DF2": 0.91, "RPBE": 1.0}, "layer 2": {"r²SCAN+rVV10": -0.16, "PBEsol": -0.14, "rev-vdW-DF2": -0.17, "RPBE": -0.19}, "layer 3": {"r²SCAN+rVV10": 0.12, "PBEsol": 0.12, "rev-vdW-DF2": 0.11, "RPBE": 0.1}}, "agreement_on_the_sign": {"layer 1": "all 4 methods agree", "layer 2": "all 4 methods agree", "layer 3": "all 4 methods agree"}, "first_layer's_change_of_the_surface_energy_J_per_m2": {"r²SCAN+rVV10": 2.08, "PBEsol": 1.97, "rev-vdW-DF2": 1.96, "RPBE": 2.1}, "first_layer's_binding_against_free_atoms_eV": {"r²SCAN+rVV10": 7.36, "PBEsol": 8.04, "rev-vdW-DF2": 7.35, "RPBE": 6.47}, "first_layer_buried_under_the_substrate's_top_layer_over_lying_on_it_eV": {"r²SCAN+rVV10": -0.91, "PBEsol": -0.93, "rev-vdW-DF2": -0.94, "RPBE": -0.99}, "free_atom's_unpaired_electrons": {"r²SCAN+rVV10": 3.0, "PBEsol": 3.0, "rev-vdW-DF2": 3.0, "RPBE": 3.0}, "bulk_metal_cohesive_energy_eV": {"r²SCAN+rVV10": 8.31, "PBEsol": 8.93, "rev-vdW-DF2": 8.26, "RPBE": 7.48}, "in_r²SCAN+rVV10": {"surface_cell_ang": [[2.9, 0.0], [1.45, 2.511]], "bulk_metal": "bcc, with a = 3.294 Å", "principal_strains_of_the_layers_percent": {"against its own bcc (110)": [7.8, -12.0], "against fcc (111) at the same volume per atom": [-1.2, -1.2]}, "clean_slab": {"work_function_eV": 5.26}, "with 1 layer": {"neighbours_beneath_from_the_first_layer_up": ["3 Au at 2.83 Å, and straight above Au at a depth of 7.08 Å"], "top_layer's_other_places_over_this_one_eV": {"3 Au at 2.84 Å, and straight above Au at a depth of 4.71 Å": 0.02}, "bader_charges_from_the_first_layer_up_e": [0.45], "Hirshfeld_moments_from_the_first_layer_up_muB": [0.0], "top_layer's_d_band_centre_within_-10_to_8_eV_of_the_Fermi_level_eV": 0.83, "work_function_eV": 5.39, "atoms_ang": ["Au 1.450 0.837 2.000", "Au 2.900 1.674 4.368", "Au 0.000 0.000 6.730", "Au 1.450 0.838 9.103", "Au 2.900 1.675 11.474", "Au 0.000 0.001 13.849", "Au 1.450 0.838 16.241", "Au 2.900 1.675 18.647", "Ta 4.349 2.512 20.931"]}, "with 2 layers": {"neighbours_beneath_from_the_first_layer_up": ["2 Au at 2.85 Å and 1 Au at 2.86 Å, and straight above Au at a depth of 7.10 Å", "2 Ta at 2.78 Å"], "bader_charges_from_the_first_layer_up_e": [0.47, -0.03], "Hirshfeld_moments_from_the_first_layer_up_muB": [0.0, 0.0], "top_layer's_d_band_centre_within_-10_to_8_eV_of_the_Fermi_level_eV": 1.21, "work_function_eV": 5.07, "atoms_ang": ["Au 1.450 0.837 2.000", "Au 2.900 1.674 4.368", "Au 0.002 0.002 6.730", "Au 1.455 0.840 9.103", "Au 2.912 1.677 11.474", "Au 0.016 0.003 13.849", "Au 1.468 0.841 16.235", "Au 2.929 1.673 18.639", "Ta 4.375 2.513 20.949", "Ta 5.085 3.776 23.321"]}, "with 3 layers": {"neighbours_beneath_from_the_first_layer_up": ["2 Au at 2.85 Å and 1 Au at 2.87 Å, and straight above Au at a depth of 7.11 Å", "2 Ta at 2.84 Å", "2 Ta at 2.79 Å, and straight above Ta at a depth of 4.82 Å"], "bader_charges_from_the_first_layer_up_e": [0.38, 0.14, -0.09], "Hirshfeld_moments_from_the_first_layer_up_muB": [0.0, 0.0, 0.0], "top_layer's_d_band_centre_within_-10_to_8_eV_of_the_Fermi_level_eV": 1.23, "work_function_eV": 5.1, "atoms_ang": ["Au 1.450 0.837 2.000", "Au 2.900 1.674 4.368", "Au -0.006 -0.005 6.730", "Au 1.438 0.826 9.102", "Au 2.884 1.657 11.473", "Au -0.020 -0.021 13.848", "Au 1.426 0.814 16.237", "Au 2.878 1.648 18.644", "Ta 4.303 2.499 20.956", "Ta 5.011 3.764 23.396", "Ta 5.728 5.024 25.775"]}, "with the buried layer": {"top_atoms_ang": ["Au 0.015 -0.005 13.874", "Au 1.469 0.832 16.282", "Ta 2.919 1.669 18.574", "Au 5.818 3.343 20.865"]}}, "run_times": ["r²SCAN+rVV10 relaxation of a bulk metal in the DFT code, 2 runs (1 atoms): 8 to 12 s each on 8 vCPUs (AMD EPYC).", "r²SCAN+rVV10 relaxation of a clean slab (8 atoms): 70 s on 16 vCPUs (AMD EPYC).", "r²SCAN+rVV10 relaxation of whole layers, with the search for lower states, in the DFT code, 7 runs (9 to 11 atoms): 134 to 712 s each on 8 vCPUs (AMD EPYC).", "r²SCAN+rVV10 relaxation of whole layers from a shifted start, with no symmetry, in the DFT code, 4 runs (9 to 11 atoms): 51 to 165 s each on 8 vCPUs (AMD EPYC).", "PBEsol relaxation of a bulk metal in the DFT code, 2 runs (1 atoms): 7 to 8 s each on 8 vCPUs (AMD EPYC).", "PBEsol relaxation of a clean slab (8 atoms): 6 s on 16 vCPUs (AMD EPYC).", "PBEsol relaxation of whole layers, with the search for lower states, in the DFT code, 4 runs (9 to 11 atoms): 88 to 153 s each on 8 vCPUs (AMD EPYC).", "PBEsol relaxation of whole layers from a shifted start, with no symmetry, in the DFT code, 4 runs (9 to 11 atoms): 53 to 147 s each on 8 vCPUs (AMD EPYC, Intel Xeon).", "rev-vdW-DF2 relaxation of a bulk metal in the DFT code, 2 runs (1 atoms): 7 to 11 s each on 8 vCPUs (AMD EPYC).", "rev-vdW-DF2 relaxation of a clean slab (8 atoms): 6 s on 16 vCPUs (AMD EPYC).", "rev-vdW-DF2 relaxation of whole layers, with the search for lower states, in the DFT code, 4 runs (9 to 11 atoms): 99 to 152 s each on 8 vCPUs (AMD EPYC).", "rev-vdW-DF2 relaxation of whole layers from a shifted start, with no symmetry, in the DFT code, 4 runs (9 to 11 atoms): 47 to 115 s each on 8 vCPUs (AMD EPYC).", "RPBE relaxation of a bulk metal in the DFT code, 2 runs (1 atoms): 7 to 9 s each on 8 vCPUs (AMD EPYC).", "RPBE relaxation of a clean slab (8 atoms): 7 s on 16 vCPUs (AMD EPYC).", "RPBE relaxation of whole layers, with the search for lower states, in the DFT code, 4 runs (9 to 11 atoms): 64 to 293 s each on 8 vCPUs (AMD EPYC).", "RPBE relaxation of whole layers from a shifted start, with no symmetry, in the DFT code, 4 runs (9 to 11 atoms): 36 to 97 s each on 8 vCPUs (AMD EPYC).", "r²SCAN+rVV10 single point of a clean slab, with the search for lower states, in the DFT code (8 atoms): 63 s on 16 vCPUs (AMD EPYC).", "r²SCAN+rVV10 states of a free atom in the DFT code (1 atoms): 49 s on 8 vCPUs (AMD EPYC).", "PBEsol single point of a clean slab, with the search for lower states, in the DFT code (8 atoms): 35 s on 16 vCPUs (AMD EPYC).", "PBEsol states of a free atom in the DFT code (1 atoms): 16 s on 8 vCPUs (AMD EPYC).", "rev-vdW-DF2 single point of a clean slab, with the search for lower states, in the DFT code (8 atoms): 36 s on 16 vCPUs (AMD EPYC).", "rev-vdW-DF2 states of a free atom in the DFT code (1 atoms): 31 s on 8 vCPUs (AMD EPYC).", "RPBE single point of a clean slab, with the search for lower states, in the DFT code (8 atoms): 32 s on 16 vCPUs (AMD EPYC).", "RPBE states of a free atom in the DFT code (1 atoms): 17 s on 8 vCPUs (AMD EPYC)."]}